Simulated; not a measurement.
{"series": "Paramagnetic pairs with O on a site of N in β-Si₃N₄, at the charge +1", "what_changes": "its partner (a small v is a vacancy)", "about": "These values are gathered from the members' own records, and the series may have further members that aren't given here. A pair of members is compared in the methods that have both. The methods disagree on it if two put it in opposite orders, each by more than any stated margin, and it's otherwise too close to tell if one is within that margin. Signs are counted likewise. A percentage is null where the mean size is within the margin. Agreement between methods doesn't show that they're right.", "quantities": [{"quantity": "the principal hyperfine coupling of ¹⁴N, for the shell and along the axis where it's largest in HSE06, in MHz", "methods_and_checks": ["These are calculated by DFT in VASP, in HSE06, a dielectric-dependent PBE0, r²SCAN and PBEsol, all at HSE06's static structure, with no spin–orbit coupling. Even in the hybrids, a small isotropic part can be off by tens of per cent or more for that reason, as each record's tests on radicals show. Each cell has one k-point. For the same spin density a coupling goes as 1/S. Against measured couplings, HSE06's median error in size was 7% for nuclei other than transition-metal guests' own, which passed our check, and 39% for those, which missed it: d³ and d⁵ ions were too small, and the d⁷ and d⁸ ions of Co, Ni and Cu too large."], "members": [{"member": "Mg_Si, S = 1", "note": "on site 2 of N's 2 kinds (3 Si at a mean 1.74 Å in the crystal)", "HSE06": 47.1, "DD-PBE0": 47.1, "r²SCAN": 54.7, "PBEsol": 32.6}, {"member": "P_Si, S = 1/2", "note": "on site 1 of N's 2 kinds (3 Si at a mean 1.73 Å in the crystal); never the lowest charge", "HSE06": 28.2, "DD-PBE0": 28.1, "r²SCAN": 31.3, "PBEsol": 27.0}, {"member": "v_N, S = 1/2", "note": "on site 1 of N's 2 kinds (3 Si at a mean 1.73 Å in the crystal) and site 2 of N's 2 kinds (3 Si at a mean 1.74 Å in the crystal); never the lowest charge", "HSE06": 41.2, "DD-PBE0": 41.2, "r²SCAN": 44.5, "PBEsol": 36.5}], "agreement": {"margin": 1.0, "all methods": {"on_each_member's_sign": {"agree": 3, "disagree": 0}, "on_each_pair's_order": {"agree": 2, "disagree": 1}}, "DD-PBE0 against HSE06": {"on_each_member's_sign": {"agree": 3, "disagree": 0}, "on_each_pair's_order": {"agree": 3, "disagree": 0}, "mean_difference": -0.0333, "mean_absolute_difference_as_percent_of_the_mean_size": 0.1, "mean_absolute_difference_in_changes_between_members_as_percent_of_their_mean_size": 0.5}, "r²SCAN against HSE06": {"on_each_member's_sign": {"agree": 3, "disagree": 0}, "on_each_pair's_order": {"agree": 3, "disagree": 0}, "mean_difference": 4.67, "mean_absolute_difference_as_percent_of_the_mean_size": 12.0, "mean_absolute_difference_in_changes_between_members_as_percent_of_their_mean_size": 23.8}, "PBEsol against HSE06": {"on_each_member's_sign": {"agree": 3, "disagree": 0}, "on_each_pair's_order": {"agree": 2, "disagree": 1}, "mean_difference": -6.8, "mean_absolute_difference_as_percent_of_the_mean_size": 17.5, "mean_absolute_difference_in_changes_between_members_as_percent_of_their_mean_size": 70.4}}}, {"quantity": "the principal hyperfine coupling of ²⁹Si, for the shell and along the axis where it's largest in HSE06, in MHz", "methods_and_checks": ["These are calculated by DFT in VASP, in HSE06, a dielectric-dependent PBE0, r²SCAN and PBEsol, all at HSE06's static structure, with no spin–orbit coupling. Even in the hybrids, a small isotropic part can be off by tens of per cent or more for that reason, as each record's tests on radicals show. Each cell has one k-point. For the same spin density a coupling goes as 1/S. Against measured couplings, HSE06's median error in size was 7% for nuclei other than transition-metal guests' own, which passed our check, and 39% for those, which missed it: d³ and d⁵ ions were too small, and the d⁷ and d⁸ ions of Co, Ni and Cu too large."], "members": [{"member": "Mg_Si, S = 1", "note": "on site 2 of N's 2 kinds (3 Si at a mean 1.74 Å in the crystal)", "HSE06": 14.5, "DD-PBE0": 14.4, "r²SCAN": 14.5, "PBEsol": 11.0}, {"member": "P_Si, S = 1/2", "note": "on site 1 of N's 2 kinds (3 Si at a mean 1.73 Å in the crystal); never the lowest charge", "HSE06": -8.3, "DD-PBE0": -8.28, "r²SCAN": -8.83, "PBEsol": -10.6}, {"member": "v_N, S = 1/2", "note": "on site 1 of N's 2 kinds (3 Si at a mean 1.73 Å in the crystal) and site 2 of N's 2 kinds (3 Si at a mean 1.74 Å in the crystal); never the lowest charge", "HSE06": -322.0, "DD-PBE0": -323.0, "r²SCAN": -338.0, "PBEsol": -309.0}], "agreement": {"margin": 1.0, "all methods": {"on_each_member's_sign": {"agree": 3, "disagree": 0}, "on_each_pair's_order": {"agree": 3, "disagree": 0}}, "DD-PBE0 against HSE06": {"on_each_member's_sign": {"agree": 3, "disagree": 0}, "on_each_pair's_order": {"agree": 3, "disagree": 0}, "mean_difference": -0.36, "mean_absolute_difference_as_percent_of_the_mean_size": 0.3, "mean_absolute_difference_in_changes_between_members_as_percent_of_their_mean_size": 0.3}, "r²SCAN against HSE06": {"on_each_member's_sign": {"agree": 3, "disagree": 0}, "on_each_pair's_order": {"agree": 3, "disagree": 0}, "mean_difference": -5.51, "mean_absolute_difference_as_percent_of_the_mean_size": 4.8, "mean_absolute_difference_in_changes_between_members_as_percent_of_their_mean_size": 4.8}, "PBEsol against HSE06": {"on_each_member's_sign": {"agree": 3, "disagree": 0}, "on_each_pair's_order": {"agree": 3, "disagree": 0}, "mean_difference": 2.4, "mean_absolute_difference_as_percent_of_the_mean_size": 5.5, "mean_absolute_difference_in_changes_between_members_as_percent_of_their_mean_size": 4.9}}}]}